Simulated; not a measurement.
{"film": "amorphous In–Ga–Zn oxide (In:Ga:Zn = 10:1:1)", "defect": "one added O", "series": "Added O atoms in amorphous In–Ga–Zn oxide (In:Ga:Zn = 10:1:1), from site to site", "method": "Plane-wave PAW DFT in our DFT code, at the one k-point (¼, ¼, ¼) and at the film's own fixed lattice. r²SCAN found the structures, with the middle of a smooth cutoff at 330 eV in the searches and then at 540 eV. HSE06, DD-PBE0 and HISS are single points at those structures, at 510 eV. DD-PBE0 has 1/ε∞ = 0.25 of exact exchange, by the film's calculated ε∞, and HISS is a double range-separated hybrid. An even number of electrons was relaxed without spin, and then tested for a lower magnetic state in r²SCAN, but in the hybrids only at a peroxide's saddles with a narrow gap. \"HSE06, relaxed\" is no single point, but has each structure converged again in HSE06. At each charge DFT relaxed starting structures about the site. Where a first round of those gave a form of the wanted sort, with an even number of electrons, a learned potential proposed more. The lowest form of that sort was taken, which needn't be the lowest in the cell. Where hops were searched, it then settled, step by step, into any lower minimum that it reaches with its charge kept, either over less than 0.2 eV or, if that minimum is no hop away, by a way no higher than its lowest hop. The film wasn't annealed about it. At −2 the added O is an oxide ion like the rest, and is taken to be the one that is left over when all O are matched to the perfect film's sites by the least movement. At 0 two O are bonded, as a peroxide. The first starts lay within about 3.5 Å of the chosen O, and were followed wherever they relaxed to. The charge −1, which has one hole within 4.2 Å of the added O, was searched from their forms. A single hole counts as trapped if two atoms have at least 0.45 of its spin in r²SCAN, by Hirshfeld's moments. r²SCAN tends to spread a hole, and to distort the film too little about it. It may find none where a hybrid would, and the hybrids' single points may bind one too weakly. That, or a missed form, would make the correlation energy U too low. So a hole was also relaxed in HSE06 directly, with the metals pushed back from one O near the defect, and the spin set there. It began from r²SCAN's lowest minimum, or from the form with no hole, and r²SCAN's starts may include its result. In \"HSE06, relaxed\", levels and comparisons between sites take the lower of the two forms, unless that hole went over 4.2 Å away. Where it's over 0.1 eV the lower, those comparisons leave out the other methods' values that involve this charge, as a film's means always do. They leave out those values in every method where HSE06's hole didn't stay at the defect, and r²SCAN's lies over 0.2 eV above one that spread or went elsewhere. A hop moves the defect by over 1.5 Å, or changes which anions are bonded to each other. It keeps its charge all the way, and in r²SCAN has a barrier back of at least 0.15 eV. Ways on which the charge leaves for a band weren't aimed at, and don't count. An oxide ion often moves by pushing on the next, so any O within 3 Å of it may make that move. But where the spare's own place moves no more than 1.5 Å, it's called a rearrangement, and isn't ranked among the ion's hops. A peroxide's paths were searched without spin, so a lower one on which its two holes part would be missed. A hop's barrier is r²SCAN's highest saddle over the start, with no zero-point energy or correction for images. Where it has several, those within 0.1 eV of that one were tested too, and some lower ones, as where its prefactor is large. So was every saddle at which a peroxide's bond is over 1.6 Å long, or shared with a third O, as the hybrids raise those. Its rate adds the waiting time over any of them that lengthens the wait by a quarter or more in some method. An untested one may still be the slowest. A rate is along that one way, and counts no time in any minimum but the start. A hop's end may fall further. A single hop may be undone, so these aren't the activation energies of diffusion. Climbing-image nudged elastic bands (NEBs) ran towards the likeliest neighbouring minima. A saddle was sought at each hump, and any that converged was relaxed down both sides, until saddles, or NEBs with no hump, joined the two ends, or a few rounds had run. The lowest hops found are given, with each sort of end in turn. Rates are from harmonic transition-state theory with quantum modes and no thermal expansion, times Skodje and Truhlar's tunnelling factor for a parabolic barrier. A prefactor is one saddle's rate divided by exp(−barrier/kT), so it includes the zero-point energy, which the barrier leaves out. Every method's rate has r²SCAN's prefactor, in which any other mode within 15 cm⁻¹ of zero counts as 15. The modes are the whole cell's, at the lower cutoff. Structures and charges are r²SCAN's. A way that was still unjoined after a few rounds of NEBs was dropped, unless those put it under every joined hop, in which case more were run. In, Ga and Zn count as bonded to O, F or N within 2.65, 2.35 and 2.5 Å, and to Cl within 0.35 more. Two anions are bonded within 2.1 Å, or 2.3 with Cl. A metal's count of O leaves out an added O₂. Its bond to O is broken or made if it passes that length by 0.15 Å on both sides.", "film's_making": "The film is modelled by 7 cubic, periodic and stoichiometric cells of 177 atoms, with no surface and no hydrogen of their own. A learned potential cooled each from a melt, at 30 K/ps from 1,900 to 700 K, at no pressure. Most compositions were cooled more slowly, but those like this one then tend to crystallise. 1 more of this film's cells was dropped for beginning to crystallise. r²SCAN relaxed the cells to zero pressure, though a cube keeps a shear stress of about 1 GPa, and aged them: it put a vacancy (neutral, and +2) or a proton at each O, or a hydride beside each metal atom, relaxed, undid that and relaxed again, and kept any form that was over 0.04 eV lower with no O–O or metal–metal bond. A wider search can still find lower ones. A sputtered or ALD film isn't made so, and its structure may differ.", "known_errors": "At 14 sites of seven such defects in two compositions, r²SCAN's search was repeated with about twice the starts and paths. Two, of F and Cl in an O's place, found lower starts and hadn't ended. Of the others' 14 lowest barriers, eight stayed within 0.05 eV, and six fell, by 3 to 23%, so a lower hop is often missed. Converged again in cells four times as large, in r²SCAN at the lower cutoff, 13 barriers moved by 0.06 eV (root mean square; 4% of their mean), and one of them by about 20%. Another, which moves 26 atoms, didn't converge there. At the same structures, 94 r²SCAN barriers, none of them O₂'s, differed in VASP by 0.05 eV (root mean square; 4% of their mean), and the oxide ion's by 9%. Against the RPA at the same structures, 131 barriers of F, Cl, N₂ and the oxide ion differed by 8% in r²SCAN, 4% in HSE06, 5% in DD-PBE0 and 14% in HISS (root mean squares, over their mean of 1.3 eV). But 31 of a peroxide were on average 5% under the RPA's in r²SCAN, and 28% over it in HSE06, 33% in DD-PBE0 and 55% in HISS. These defects' prefactors weren't tested, and nor was the harmonic approximation.", "lab_check": "We know of no measured barrier or rate that is surely this defect's, so these values are unchecked.", "cell": {"atoms": "In60 Ga6 Zn6 O105", "side_Å": 13.43, "film's_density_g/cm³": 6.57}, "site": "cell 7, site 116, an O that was chosen at random, apart from its cell's others, though its defect then led to a lower form of the cell", "charges": [{"charge": "−2", "start": {"it_is": "an oxide ion", "its_anions": [{"atom": "O", "its_metals_(and_how_many_O_each_has)": "Ga at 1.93 Å (5 O), In at 2.06 Å (5 O), In at 2.09 Å (6 O)", "Bader_charge_e": -1.33}]}, "other_charges'_lowest_forms,_with_electrons_at_the_conduction_edge": {"0": {"away_Å": 2.6, "over_this_start,_with_that_move_but_no_barrier_eV": {"r²SCAN": 1.3, "HSE06": 1.51, "DD-PBE0": 2.13, "HISS": 2.4, "HSE06, relaxed": 1.61}}, "−1": {"away_Å": 2.8, "over_this_start,_with_that_move_but_no_barrier_eV": {"r²SCAN": 0.9, "HSE06": 1.26, "DD-PBE0": 1.57, "HISS": 1.81, "HSE06, relaxed": 1.31}}}, "search": "22 relaxations at neighbouring places, 13 NEBs and 12 saddles, some of which may be the same", "hops": [{"hop": "the spare oxide ion moves on", "the_spare's_place_moves,_whichever_O_takes_it,_by_Å": 3.33, "saddles_on_the_way": 3, "film's_change": {"furthest_move": "O by 1.86 Å", "move_over_0.5_Å": "11 O, 2 Zn, 5 In and 2 Ga", "bonds_broken": "8 In–O, 1 Ga–O and 3 Zn–O", "bonds_made": "8 In–O, 2 Ga–O and 2 Zn–O"}, "saddle": {"its_unstable_mode_moves_most": "O", "moving_O's_metals": "Ga at 1.90 Å (5 O), In at 2.06 Å (5 O), In at 2.27 Å (6 O)", "atoms_within_3.5_Å_of_the_moving_O_xyz": "O 0.00 0.00 0.00; Ga 1.81 0.27 -0.50; In -2.05 0.20 0.09; In 0.26 -1.29 1.85; O 2.21 -0.70 1.12; O -1.71 -1.81 0.96; O 1.53 1.89 -1.44; O 1.90 -1.14 -1.77; O -1.84 0.93 2.03; In 0.07 1.85 2.23; O -1.73 2.21 -0.86; In -0.12 -1.47 -2.58; In -0.27 2.25 -2.40; O 0.83 -3.13 0.88; O 1.99 2.23 1.57; O -0.49 0.41 -3.44", "imaginary_wavenumber_cm⁻¹": 130}, "end": {"it_is": "an oxide ion", "its_anions": [{"atom": "O", "its_metals_(and_how_many_O_each_has)": "In at 2.10 Å (6 O), In at 2.13 Å (6 O), In at 2.13 Å (6 O)", "Bader_charge_e": -1.28}]}, "end_over_the_start_eV": {"r²SCAN": 0.37, "HSE06": 0.49, "DD-PBE0": 0.49, "HISS": 0.67, "HSE06, relaxed": 0.51}, "barrier_eV": {"r²SCAN": 0.61, "HSE06": 0.72, "DD-PBE0": 0.73, "HISS": 0.91, "HSE06, relaxed": 0.74}, "barrier's_range_across_methods": {"eV": 0.31, "percent_of_their_mean": 41}, "zero-point_change_eV": -0.05, "other_saddles_that_slow_it": [{"over_r²SCAN's_highest_eV": {"r²SCAN": -0.01, "HSE06": 0.02, "DD-PBE0": 0.02, "HISS": 0.07}, "imaginary_wavenumber_cm⁻¹": 73, "zero-point_change_eV": -0.06, "prefactor_THz": {"100 °C": 30.0, "250 °C": 24.0, "400 °C": 21.0}}], "rates": {"100 °C": {"prefactor_THz": 12.0, "log10_of_the_rate_per_second": {"r²SCAN": 4.7, "HSE06": 3.1, "DD-PBE0": 3.0, "HISS": 0.0, "HSE06, relaxed": 2.9}, "range_in_decades": 4.7}, "250 °C": {"prefactor_THz": 9.3, "log10_of_the_rate_per_second": {"r²SCAN": 7.0, "HSE06": 5.8, "DD-PBE0": 5.7, "HISS": 3.7, "HSE06, relaxed": 5.7}, "range_in_decades": 3.3}, "400 °C": {"prefactor_THz": 8.4, "log10_of_the_rate_per_second": {"r²SCAN": 8.2, "HSE06": 7.3, "DD-PBE0": 7.3, "HISS": 5.7, "HSE06, relaxed": 7.2}, "range_in_decades": 2.5}}, "notes": ["Its rates count the other saddle given too, while the barrier and the prefactor beside them are those of r²SCAN's highest alone. A height over it is from single points at both saddles, as the search left them, with spin tested only at a narrow gap. Relaxed HSE06 takes HSE06's.", "Much of the cell rearranges on the way, so its barrier and prefactor may depend strongly on the cell's size."]}, {"hop": "the spare oxide ion moves on", "the_spare's_place_moves,_whichever_O_takes_it,_by_Å": 4.4, "saddles_on_the_way": 4, "film's_change": {"furthest_move": "O by 3.22 Å", "move_over_0.5_Å": "5 O, 1 Zn and 1 In", "bonds_broken": "6 In–O, 1 Ga–O and 1 Zn–O", "bonds_made": "8 In–O and 1 Ga–O"}, "saddle": {"its_unstable_mode_moves_most": "O", "moving_O's_metals": "In at 2.04 Å (5 O), In at 2.10 Å (6 O), In at 2.17 Å (6 O)", "atoms_within_3.5_Å_of_the_moving_O_xyz": "O 0.00 0.00 0.00; In 0.35 1.54 1.30; In -1.89 -0.26 -0.87; In 0.37 -1.84 1.08; Ga 2.00 -0.20 -1.29; O 2.25 -1.37 0.16; O -1.51 -2.27 0.02; O -1.64 1.90 -1.45; O 1.28 -0.32 2.64; O 2.29 1.76 0.74; O 1.61 1.41 -2.12; O -0.87 -0.21 -3.03; O -3.29 0.38 0.63", "imaginary_wavenumber_cm⁻¹": 39}, "end": {"it_is": "an oxide ion", "its_anions": [{"atom": "O", "its_metals_(and_how_many_O_each_has)": "In at 2.09 Å (6 O), In at 2.14 Å (5 O), In at 2.24 Å (6 O), In at 2.40 Å (7 O)", "Bader_charge_e": -1.3}]}, "end_over_the_start_eV": {"r²SCAN": 0.64, "HSE06": 0.7, "DD-PBE0": 0.7, "HISS": 0.76, "HSE06, relaxed": 0.71}, "barrier_eV": {"r²SCAN": 1.46, "HSE06": 1.54, "DD-PBE0": 1.54, "HISS": 1.71, "HSE06, relaxed": 1.59}, "barrier's_range_across_methods": {"eV": 0.26, "percent_of_their_mean": 16}, "zero-point_change_eV": -0.02, "other_saddles_that_slow_it": [{"over_r²SCAN's_highest_eV": {"r²SCAN": -0.11, "HSE06": 0.01, "DD-PBE0": 0.01, "HISS": 0.17}, "imaginary_wavenumber_cm⁻¹": 60, "zero-point_change_eV": -0.08, "prefactor_THz": {"100 °C": 110.0, "250 °C": 81.0, "400 °C": 71.0}}], "rates": {"100 °C": {"prefactor_THz": 14.0, "log10_of_the_rate_per_second": {"r²SCAN": -6.5, "HSE06": -7.7, "DD-PBE0": -7.7, "HISS": -11.4, "HSE06, relaxed": -8.4}, "range_in_decades": 4.9}, "250 °C": {"prefactor_THz": 14.0, "log10_of_the_rate_per_second": {"r²SCAN": -0.9, "HSE06": -1.8, "DD-PBE0": -1.8, "HISS": -4.3, "HSE06, relaxed": -2.3}, "range_in_decades": 3.4}, "400 °C": {"prefactor_THz": 14.0, "log10_of_the_rate_per_second": {"r²SCAN": 2.2, "HSE06": 1.5, "DD-PBE0": 1.5, "HISS": -0.4, "HSE06, relaxed": 1.2}, "range_in_decades": 2.6}}, "notes": ["Its rates count the other saddle given too, while the barrier and the prefactor beside them are those of r²SCAN's highest alone. A height over it is from single points at both saddles, as the search left them, with spin tested only at a narrow gap. Relaxed HSE06 takes HSE06's."]}], "barriers_of_the_other_hops_that_were_found,_in_r²SCAN_at_the_lower_cutoff_eV": [1.73, 2.1, 2.39], "notes": ["r²SCAN's search also met a minimum 0.43 eV under the start, with the defect 0.1 Å away and 2 of the atoms moved by over 0.5 Å."]}, {"charge": "0", "start": {"it_is": "a peroxide ion", "bonds": ["O–O at 1.472 Å"], "its_anions": [{"atom": "O", "its_metals_(and_how_many_O_each_has)": "In at 2.09 Å (6 O), In at 2.24 Å (6 O)", "Bader_charge_e": -0.73}, {"atom": "O", "its_metals_(and_how_many_O_each_has)": "Zn at 2.06 Å (4 O), In at 2.14 Å (5 O)", "Bader_charge_e": -0.67}]}, "other_charges'_lowest_forms,_with_electrons_at_the_conduction_edge": {"−1": {"away_Å": 0.4, "over_this_start,_with_that_move_but_no_barrier_eV": {"r²SCAN": -0.4, "HSE06": -0.25, "DD-PBE0": -0.55, "HISS": -0.59, "HSE06, relaxed": -0.31}}, "−2": {"away_Å": 2.6, "over_this_start,_with_that_move_but_no_barrier_eV": {"r²SCAN": -1.3, "HSE06": -1.51, "DD-PBE0": -2.13, "HISS": -2.4, "HSE06, relaxed": -1.61}}}, "search": "36 relaxations at neighbouring places, 18 NEBs and 23 saddles, some of which may be the same", "hops": [{"hop": "the O–O bond passes to another pair of O", "saddles_on_the_way": 4, "film's_change": {"furthest_move": "O by 1.69 Å", "move_over_0.5_Å": "3 O and 1 Zn", "bonds_broken": "3 In–O and 1 Zn–O", "bonds_made": "3 In–O and 1 Zn–O"}, "saddle": {"its_unstable_mode_moves_most": "O", "bonds": ["O–O at 2.053 Å", "O–O at 1.840 Å"], "its_anions": [{"atom": "O", "its_metals_(and_how_many_O_each_has)": "In at 2.14 Å (6 O), In at 2.15 Å (5 O), In at 2.42 Å (6 O)", "Bader_charge_e": -1.1}, {"atom": "O", "its_metals_(and_how_many_O_each_has)": "Ga at 1.89 Å (4 O), In at 2.19 Å (6 O), In at 2.21 Å (5 O)", "Bader_charge_e": -1.01}, {"atom": "O", "its_metals_(and_how_many_O_each_has)": "Zn at 1.98 Å (4 O), In at 2.46 Å (6 O)", "Bader_charge_e": -0.63}], "moving_O's_metals": "Zn at 1.98 Å (4 O), In at 2.46 Å (6 O)", "atoms_within_3.5_Å_of_the_moving_O_xyz": "O 0.00 0.00 0.00; O -0.25 1.06 -1.48; Zn 1.71 -0.92 -0.39; O -0.01 -0.76 1.91; In -1.93 -0.35 -1.48; O 1.32 2.29 0.70; Ga -0.03 2.69 -0.55; In 0.46 1.28 2.41; O -2.18 -1.97 -0.30; O -2.49 0.70 1.46; O 1.72 -1.53 -2.23; In 0.94 0.13 -3.10; In -2.33 -1.41 1.76; O 1.93 -2.73 0.40; O 3.41 -0.13 0.17", "imaginary_wavenumber_cm⁻¹": 319}, "end": {"it_is": "a peroxide ion", "bonds": ["O–O at 1.517 Å"], "its_anions": [{"atom": "O", "its_metals_(and_how_many_O_each_has)": "Ga at 1.93 Å (4 O), In at 2.34 Å (6 O), In at 2.38 Å (6 O)", "Bader_charge_e": -0.77}, {"atom": "O", "its_metals_(and_how_many_O_each_has)": "Zn at 2.01 Å (4 O), In at 2.28 Å (6 O)", "Bader_charge_e": -0.67}]}, "end_over_the_start_eV": {"r²SCAN": 0.29, "HSE06": 0.4, "DD-PBE0": 0.4, "HISS": 0.51, "HSE06, relaxed": 0.4}, "barrier_eV": {"r²SCAN": 0.94, "HSE06": 1.45, "DD-PBE0": 1.46, "HISS": 1.89, "HSE06, relaxed": 1.45}, "barrier's_range_across_methods": {"eV": 0.95, "percent_of_their_mean": 66}, "zero-point_change_eV": -0.09, "rates": {"100 °C": {"prefactor_THz": 200.0, "log10_of_the_rate_per_second": {"r²SCAN": 1.5, "HSE06": -5.3, "DD-PBE0": -5.4, "HISS": -11.3, "HSE06, relaxed": -5.3}, "range_in_decades": 12.8}, "250 °C": {"prefactor_THz": 130.0, "log10_of_the_rate_per_second": {"r²SCAN": 5.0, "HSE06": 0.2, "DD-PBE0": 0.1, "HISS": -4.1, "HSE06, relaxed": 0.2}, "range_in_decades": 9.1}, "400 °C": {"prefactor_THz": 110.0, "log10_of_the_rate_per_second": {"r²SCAN": 7.0, "HSE06": 3.2, "DD-PBE0": 3.1, "HISS": -0.1, "HSE06, relaxed": 3.2}, "range_in_decades": 7.1}}}], "barriers_of_the_other_hops_that_were_found,_in_r²SCAN_at_the_lower_cutoff_eV": [0.99, 1.02, 1.36, 1.41, 1.45, 1.54, 1.91], "notes": ["In r²SCAN, HSE06, DD-PBE0, HISS and relaxed HSE06, another charge's lowest form lies under the top of every hop that was found, so it may sooner change its charge in a film that has free electrons. Doing so in place may take more."]}], "note_on_the_runs": "A run of rough relaxations has up to four, with the time of all and the steps of the longest.", "run_times": ["rough r²SCAN relaxations of a search, in our DFT code, 15 runs (178 atoms): 419 to 1,573 s each on 4 vCPUs (AMD EPYC, AMD EPYC 9755, Intel Xeon).", "rough r²SCAN bands, with their saddles and descents, in our DFT code, 31 runs (178 atoms): 275 to 6,532 s each on 4 vCPUs (AMD EPYC, AMD EPYC 9755, Intel Xeon).", "r²SCAN saddle search and single point, in our DFT code, 3 runs (178 atoms): 250 to 452 s each on 8 vCPUs (AMD EPYC).", "single points in HSE06, DD-PBE0, HISS, with the search for lower states, in our DFT code (178 atoms): 1,414 s on 16 vCPUs (AMD EPYC 9755).", "HSE06 saddle search and single point, in our DFT code, 3 runs (178 atoms): 34 to 101 s each on one H100.", "r²SCAN relaxation and single point, in our DFT code, 3 runs (178 atoms): 227 to 690 s each on 8 vCPUs (AMD EPYC, Intel Xeon).", "single points in HSE06, DD-PBE0, HISS, with the search for lower states, in our DFT code, 5 runs (178 atoms): 42 to 66 s each on one H100.", "HSE06 relaxation and single point, in our DFT code, 3 runs (178 atoms): 24 to 31 s each on one H100.", "the whole cell's rough r²SCAN force constants, by finite differences, in our DFT code, 5 runs (178 atoms): 18,881 to 31,600 s each on 4 vCPUs (AMD EPYC, Intel Xeon).", "the whole cell's rough r²SCAN force constants, by finite differences, in our DFT code, 2 runs (178 atoms): 225 to 314 s each on one H100.", "single points in r²SCAN, HSE06, DD-PBE0, HISS, with the search for lower states, in our DFT code, 4 runs (178 atoms): 46 to 81 s each on one H100."]}